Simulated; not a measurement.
{"film": "amorphous Ga–Zn oxide (Ga:Zn = 1:2)", "defect": "an added H₂ molecule", "series": "H₂ molecules in amorphous Ga–Zn oxide (Ga:Zn = 1:2), from site to site", "method": "Plane-wave PAW DFT in our DFT code, at the one k-point (¼, ¼, ¼) and at the film's own fixed lattice. r²SCAN found the structures, with the middle of a smooth cutoff at 330 eV in the searches and then at 540 eV. HSE06, DD-PBE0 and HISS are single points at those structures, at 510 eV. DD-PBE0 has 1/ε∞ = 0.302 of exact exchange, by the film's calculated ε∞, and HISS is a double range-separated hybrid. An even number of electrons was relaxed without spin, and then tested for a lower magnetic state in r²SCAN, but in the hybrids only at saddles with a narrow gap. \"HSE06, relaxed\" is no single point, but has each structure converged again in HSE06. At each charge DFT relaxed starting structures about the site, and for a full shell that stayed there a learned potential proposed more. The lowest form at the site was taken, which needn't be the lowest in the cell. Where hops were searched, it then settled, step by step, into any lower minimum that it reaches with its electrons kept, either over less than 0.2 eV or, if that minimum is no hop away, by a way no higher than its lowest hop. Values are for the settled form unless they say otherwise. Only intact H₂ was searched, and a split pair may lie lower. Its turning is treated as a harmonic vibration, which is crude in a wide void. A hop moves an O or H by over 1.5 Å to another site, or changes what an H is bonded to. It keeps any trapped electrons at every minimum and saddle on its way, and in r²SCAN has a barrier back of at least 0.15 eV. Its barrier is r²SCAN's highest saddle over the start, with no zero-point energy or correction for images. Where it has several, those within 0.1 eV of that one were tested too, and some lower ones, as where its prefactor is large. Its rate adds the waiting time over any of them that lengthens the wait by a quarter or more in some method. An untested one may still be the slowest. A rate is along that one way, and counts no time in any minimum but the start. A hop's end may fall further. A single hop may be undone, so these aren't the activation energies of diffusion. Climbing-image nudged elastic bands (NEBs) ran towards the likeliest neighbouring minima. A saddle was sought at each hump, and any that converged was relaxed down both sides, until saddles, or NEBs with no hump, joined the two ends, or a few rounds had run. The lowest hops found are given, with each sort of end in turn. Rates are from harmonic transition-state theory with quantum modes and no thermal expansion, times Skodje and Truhlar's tunnelling factor for a parabolic barrier. A prefactor is one saddle's rate divided by exp(−barrier/kT), so it includes the zero-point energy, which the barrier leaves out. Every method's rate has r²SCAN's prefactor, in which any other mode within 15 cm⁻¹ of zero counts as 15. The modes are the whole cell's, at the lower cutoff. Structures and charges are r²SCAN's. In, Ga and Zn count as bonded to O within 2.65, 2.35 and 2.5 Å, and to H within 2.45, 2.2 and 2.25. A bond to O is broken or made if it passes that by 0.15 Å on both sides. Coordinates are in Å from the O, the vacant site, the H or the middle of two H.", "film's_making": "The film is modelled by 7 cubic, periodic and stoichiometric cells of 156 atoms, with no surface and no hydrogen of their own. A learned potential cooled each from a melt, at 30 K/ps from 1,900 to 700 K, at no pressure. Most compositions were cooled more slowly, but those like this one then tend to crystallise. 1 more of this film's cells was dropped for beginning to crystallise. r²SCAN relaxed the cells to zero pressure, though a cube keeps a shear stress of about 1 GPa, and aged them: it put a vacancy (neutral, and +2) or a proton at each O, or a hydride beside each metal atom, relaxed, undid that and relaxed again, and kept any form that was over 0.04 eV lower with no O–O or metal–metal bond. A wider search can still find lower ones. A sputtered or ALD film isn't made so, and its structure may differ.", "known_errors": "At 34 sites r²SCAN's search was repeated with twice the effort and another seed. Of their 50 lowest barriers, 37 stayed within 0.05 eV. The rest moved by a median of 24%, and three several-fold, mostly as the defect began in another form. At the full cutoff and with opposite finite differences, 12 hops' r²SCAN prefactors moved by 0.08 of a decade (root mean square; 20%), but the harmonic approximation itself wasn't tested. Converged again in cells eight times as large, in r²SCAN at the lower cutoff, 61 barriers moved by 0.10 eV (root mean square; 12% of their mean), and most where the defect rearranges the film widely. Nine more had saddles whose filled level lay over r²SCAN's conduction edge or within 0.3 eV of it, and at least four of those ionised. Even with their electrons kept at the defect, the nine fell by 25% on average (17% in HSE06 at those structures), and two by over 75%. At the same structures, 31 r²SCAN barriers differed in VASP by 0.05 eV (root mean square; 6%). Against the RPA at the same structures, 36 barriers of defects with H were on average 12% lower in r²SCAN, and 7 to 8% in HSE06 and DD-PBE0, while HISS's scattered by 12%. For 24 of bare vacancies, the root mean square difference was 5% in HSE06 and DD-PBE0, 10% in r²SCAN and 14% in HISS.", "lab_check": "We found no measured barrier or rate that is known to be this defect's, so these values are unchecked. Models of films' anneals and transistors' drift that were built on like calculations have missed their tests against measurements.", "cell": {"atoms": "Ga24 Zn48 O84", "side_Å": 12.54, "film's_density_g/cm³": 5.14}, "site": "cell 6, site 88, an O that was chosen beside its cell's widest void", "charges": [{"charge": "0", "start": {"hydrogen_is": "H₂", "hydrogen": [{"nearest_O_Å": 2.615, "other_H_Å": 0.747, "Bader_charge_e": -0.01}, {"nearest_O_Å": 2.47, "other_H_Å": 0.747, "Bader_charge_e": 0.0}]}, "search": "66 relaxations at neighbouring places, 53 NEBs and 49 saddles", "hops": [{"hop": "from H₂ to one H on metal and a hydroxyl", "saddles_on_the_way": 1, "H_moves_Å": [2.44, 1.83], "film's_change": {"furthest_move": "Zn by 0.44 Å", "bonds_made": "1 Zn–O"}, "saddle": {"its_unstable_mode_moves_most": "H", "hydrogen": [{"nearest_O_Å": 2.261, "its_metals": "Zn at 1.77 Å (3 O)", "other_H_Å": 0.91, "Bader_charge_e": -0.37}, {"nearest_O_Å": 1.353, "next_O_Å": 2.7, "between_those_O_Å": 3.0, "nearest_O's_metals": "Ga at 1.85 Å (4 O), Zn at 1.98 Å (4 O), Zn at 2.03 Å (4 O)", "other_H_Å": 0.91, "Bader_charge_e": 0.37}], "atoms_within_3.5_Å_of_the_moving_H_xyz": "H 0.00 0.00 0.00; H -0.22 -0.72 -0.51; O 0.32 1.13 0.68; Zn -0.28 -2.37 0.13; Ga -0.06 2.56 -0.43; Zn -0.61 0.83 2.40; Zn 2.12 0.61 1.45; O 1.95 -1.29 1.35; O -1.53 2.16 -1.43; O -1.37 -0.95 2.51; Zn -2.95 1.10 -0.89; O -2.21 -2.44 -0.06; O 1.26 -3.04 -0.97", "imaginary_wavenumber_cm⁻¹": 487}, "end": {"hydrogen_is": "one H on metal and a hydroxyl", "hydrogen": [{"nearest_O_Å": 2.352, "its_metals": "Zn at 1.62 Å (3 O)", "other_H_Å": 1.332, "Bader_charge_e": -0.46}, {"nearest_O_Å": 1.022, "next_O_Å": 2.71, "between_those_O_Å": 3.01, "nearest_O's_metals": "Ga at 1.90 Å (4 O), Zn at 2.05 Å (4 O), Zn at 2.15 Å (4 O)", "other_H_Å": 1.332, "Bader_charge_e": 0.57}]}, "end_over_the_start_eV": {"r²SCAN": 0.05, "HSE06": 0.01, "DD-PBE0": 0.0, "HISS": 0.03, "HSE06, relaxed": 0.0}, "barrier_eV": {"r²SCAN": 0.23, "HSE06": 0.24, "DD-PBE0": 0.26, "HISS": 0.31, "HSE06, relaxed": 0.25}, "barrier's_range_across_methods": {"eV": 0.08, "percent_of_their_mean": 32}, "zero-point_change_eV": 0.01, "rates": {"100 °C": {"prefactor_THz": 0.33, "log10_of_the_rate_per_second": {"r²SCAN": 8.4, "HSE06": 8.2, "DD-PBE0": 8.0, "HISS": 7.3, "HSE06, relaxed": 8.2}, "range_in_decades": 1.1, "H's_rate_over_D's": 1.8}, "250 °C": {"prefactor_THz": 0.21, "log10_of_the_rate_per_second": {"r²SCAN": 9.1, "HSE06": 9.0, "DD-PBE0": 8.8, "HISS": 8.3, "HSE06, relaxed": 9.0}, "range_in_decades": 0.8, "H's_rate_over_D's": 1.8}, "400 °C": {"prefactor_THz": 0.15, "log10_of_the_rate_per_second": {"r²SCAN": 9.5, "HSE06": 9.4, "DD-PBE0": 9.3, "HISS": 8.8, "HSE06, relaxed": 9.3}, "range_in_decades": 0.6, "H's_rate_over_D's": 1.7}}}, {"hop": "from H₂ to one H on metal and a hydroxyl", "saddles_on_the_way": 1, "H_moves_Å": [3.14, 1.84], "film's_change": {"furthest_move": "Zn by 0.73 Å", "move_over_0.5_Å": "3 Zn and 3 O", "bonds_broken": "3 Zn–O", "bonds_made": "3 Zn–O"}, "saddle": {"its_unstable_mode_moves_most": "H", "hydrogen": [{"nearest_O_Å": 2.276, "its_metals": "Zn at 1.98 Å (3 O)", "other_H_Å": 0.931, "Bader_charge_e": -0.38}, {"nearest_O_Å": 1.349, "next_O_Å": 2.73, "between_those_O_Å": 2.96, "nearest_O's_metals": "Ga at 1.86 Å (4 O), Zn at 2.00 Å (4 O), Zn at 2.03 Å (4 O)", "other_H_Å": 0.931, "Bader_charge_e": 0.35}], "atoms_within_3.5_Å_of_the_moving_H_xyz": "H 0.00 0.00 0.00; H -0.49 -0.58 -0.54; O 0.60 0.95 0.74; Zn -2.14 0.50 -0.73; Ga 0.25 2.43 -0.34; Zn -0.27 0.65 2.52; Zn 0.03 -2.71 0.22; O -1.25 2.04 -1.31; Zn 2.42 0.47 1.50; O -0.99 -1.15 2.61; O 2.27 -1.44 1.47; O -2.99 0.29 0.93; O -1.87 -2.65 0.08; Zn -2.63 -1.56 1.53; O 1.58 -2.95 -0.88", "imaginary_wavenumber_cm⁻¹": 634}, "end": {"hydrogen_is": "one H on metal and a hydroxyl", "hydrogen": [{"nearest_O_Å": 2.501, "its_metals": "Zn at 1.64 Å (3 O), Zn at 1.67 Å (3 O)", "other_H_Å": 2.476, "Bader_charge_e": -0.41}, {"nearest_O_Å": 0.968, "next_O_Å": 2.61, "between_those_O_Å": 2.96, "nearest_O's_metals": "Ga at 1.93 Å (4 O), Zn at 2.08 Å (4 O), Zn at 2.22 Å (4 O)", "other_H_Å": 2.476, "Bader_charge_e": 0.58}]}, "end_over_the_start_eV": {"r²SCAN": -0.4, "HSE06": -0.46, "DD-PBE0": -0.49, "HISS": -0.52, "HSE06, relaxed": -0.46}, "barrier_eV": {"r²SCAN": 0.35, "HSE06": 0.36, "DD-PBE0": 0.37, "HISS": 0.42, "HSE06, relaxed": 0.36}, "barrier's_range_across_methods": {"eV": 0.07, "percent_of_their_mean": 18}, "zero-point_change_eV": -0.01, "rates": {"100 °C": {"prefactor_THz": 1.8, "log10_of_the_rate_per_second": {"r²SCAN": 7.5, "HSE06": 7.5, "DD-PBE0": 7.3, "HISS": 6.6, "HSE06, relaxed": 7.5}, "range_in_decades": 0.9, "H's_rate_over_D's": 2.3}, "250 °C": {"prefactor_THz": 0.99, "log10_of_the_rate_per_second": {"r²SCAN": 8.6, "HSE06": 8.6, "DD-PBE0": 8.5, "HISS": 8.0, "HSE06, relaxed": 8.6}, "range_in_decades": 0.6, "H's_rate_over_D's": 2.1}, "400 °C": {"prefactor_THz": 0.66, "log10_of_the_rate_per_second": {"r²SCAN": 9.2, "HSE06": 9.2, "DD-PBE0": 9.1, "HISS": 8.7, "HSE06, relaxed": 9.2}, "range_in_decades": 0.5, "H's_rate_over_D's": 2.0}}}, {"hop": "H₂ moves to another place", "saddles_on_the_way": 1, "H_moves_Å": [3.9, 4.37], "film's_change": {"furthest_move": "Zn by 1.29 Å", "move_over_0.5_Å": "1 Zn and 4 O", "bonds_broken": "1 Zn–O", "bonds_made": "1 Zn–O"}, "saddle": {"its_unstable_mode_moves_most": "H", "hydrogen": [{"nearest_O_Å": 2.059, "other_H_Å": 0.746, "Bader_charge_e": -0.02}, {"nearest_O_Å": 2.098, "other_H_Å": 0.746, "Bader_charge_e": -0.01}], "atoms_within_3.5_Å_of_the_moving_H_xyz": "H 0.00 0.00 0.00; H 0.61 0.15 0.40; O -1.28 1.01 -1.26; Zn 0.63 0.84 -2.05; O -1.71 -0.53 1.54; Ga -2.23 0.72 0.33; Zn 0.04 -1.03 2.33; O 2.27 0.02 -1.24; O 1.86 -0.60 1.91; Zn 2.34 -1.41 0.20; Zn 2.14 1.25 2.10; O 2.49 2.39 0.59", "imaginary_wavenumber_cm⁻¹": 322}, "end": {"hydrogen_is": "H₂", "hydrogen": [{"nearest_O_Å": 2.175, "other_H_Å": 0.752, "Bader_charge_e": -0.03}, {"nearest_O_Å": 2.19, "other_H_Å": 0.752, "Bader_charge_e": 0.0}]}, "end_over_the_start_eV": {"r²SCAN": 0.67, "HSE06": 0.67, "DD-PBE0": 0.69, "HISS": 0.73, "HSE06, relaxed": 0.67}, "barrier_eV": {"r²SCAN": 1.18, "HSE06": 1.18, "DD-PBE0": 1.21, "HISS": 1.29, "HSE06, relaxed": 1.18}, "barrier's_range_across_methods": {"eV": 0.11, "percent_of_their_mean": 9}, "zero-point_change_eV": 0.02, "rates": {"100 °C": {"prefactor_THz": 3.3, "log10_of_the_rate_per_second": {"r²SCAN": -3.4, "HSE06": -3.4, "DD-PBE0": -3.8, "HISS": -4.9, "HSE06, relaxed": -3.4}, "range_in_decades": 1.5, "H's_rate_over_D's": 1.1}, "250 °C": {"prefactor_THz": 3.6, "log10_of_the_rate_per_second": {"r²SCAN": 1.2, "HSE06": 1.2, "DD-PBE0": 0.9, "HISS": 0.2, "HSE06, relaxed": 1.2}, "range_in_decades": 1.1, "H's_rate_over_D's": 1.3}, "400 °C": {"prefactor_THz": 3.7, "log10_of_the_rate_per_second": {"r²SCAN": 3.8, "HSE06": 3.7, "DD-PBE0": 3.5, "HISS": 2.9, "HSE06, relaxed": 3.7}, "range_in_decades": 0.8, "H's_rate_over_D's": 1.3}}}], "notes": ["It also shifts to and from a neighbouring place, over less than 0.2 eV and with too low a barrier back to count as a hop."]}], "note_on_the_runs": "A run of rough relaxations has up to four, with the time of all and the steps of the longest.", "run_times": ["rough r²SCAN relaxations of a search, in our DFT code, 18 runs (158 atoms): 114 to 2,010 s each on 4 vCPUs (AMD EPYC, Intel Xeon).", "rough r²SCAN bands, with their saddles and descents, in our DFT code, 52 runs (158 atoms): 182 to 6,702 s each on 4 vCPUs (AMD EPYC, Intel Xeon).", "rough r²SCAN bands, with their saddles and descents, in our DFT code (158 atoms): 48 s on one H100.", "r²SCAN saddle search and single point, in our DFT code, 3 runs (158 atoms): 194 to 275 s each on 8 vCPUs (AMD EPYC, Intel Xeon).", "single points in HSE06, DD-PBE0, HISS, with the search for lower states, in our DFT code, 6 runs (158 atoms): 36 to 48 s each on one H100.", "HSE06 saddle search and single point, in our DFT code, 3 runs (158 atoms): 25 to 30 s each on one H100.", "r²SCAN relaxation and single point, in our DFT code, 3 runs (158 atoms): 210 to 299 s each on 8 vCPUs (Intel Xeon).", "HSE06 relaxation and single point, in our DFT code, 3 runs (158 atoms): 21 to 31 s each on one H100.", "the whole cell's rough r²SCAN force constants, by finite differences, in our DFT code, 4 runs (158 atoms): 172 to 232 s each on one H100."]}